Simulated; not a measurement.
{"formula": "BaS2F10", "space_group": "C2/c", "property": "orbital make-up of the electronic states", "method": {"name": "r²SCAN+rVV10, with Löwdin's projections of the states", "program": "our DFT code", "known_error": "In our tests on 61 crystals, our DFT code and VASP agreed within 0.05 eV on a centre and 1 point on a share nine times in ten, but another choice of orbitals often changes a share by 10 to 60% of itself, and typically moves a centre by 0.1 eV, or by 0.3 for an early metal's d and 0.7 for a metal's p."}, "notes": ["Our DFT code projects the states on free atoms' orbitals, made orthogonal by Löwdin's method, and our own script averages over energy, so counts and shares are approximate.", "A shell's centre is the mean energy of the middle 80% of its filled states, over all its element's atoms, and its marks are the means around their 10% and 90% points. Its count includes its share of the bonds, so a formally empty shell has one too.", "What a shell has below the lowest energy that is counted, as in the 2s bands of N, O and F, is left out, so its count can be short.", "Energies are from the valence-band top, and states are counted down to −12 eV, or −17 for Ba 5p. A shell may have gaps between its marks, so its centre is a mean and needn't be a level. Weight in a distant band can pull a mark far out, and the centre too.", "The shares of the highest filled and the lowest empty state are means over any states that are degenerate with them. Those within 0.3 eV can differ, since a flatter band nearby can outweigh that state.", "The rest of the states lies in shells that aren't named, such as most elements' outer s, or in no orbital, as between the atoms. Most metals' empty p shells aren't projected on, so their neighbours' counts and shares take in part of that weight.", "The empty d shell of Ba is projected on for the shares, and not for the counts.", "The d shell of Ba is wide enough to take in part of the neighbours' states, so its weight in the filled states can be too high.", "These states are calculated without spin–orbit coupling, which would split Ba 5p.", "The remaining notes are on the crystal's structure and ground state.", "The gap of a halide in r²SCAN+rVV10 is typically 25 to 35% too narrow, by our tests."], "caution": "The crystal's structure or ground state is in some doubt; see the notes after the results.", "structure": {"cell": {"a": 16.582, "b": 4.503, "c": 10.429, "beta": 108.05}, "sites": [["Ba", "4e", 0, 0.0813, 0.25], ["S", "8f", 0.1506, 0.4371, 0.5455], ["F", "8f", 0.064, 0.2698, 0.5421], ["F", "8f", 0.0707, 0.4088, 0.8663], ["F", "8f", 0.1154, 0.2915, 0.137], ["F", "8f", 0.1665, 0.1372, 0.4548], ["F", "8f", 0.1998, 0.2743, 0.6832]], "relaxed_in": "r²SCAN+rVV10", "starting_structure": "a guess, made by putting other elements into another crystal's structure, and relaxing or resizing it with learned potentials"}, "values": {"filled_shells": {"Ba 5p": {"electrons_per_atom": 6.0, "centre_eV": -9.73, "lower_mark_eV": -9.9, "upper_mark_eV": -8.2}, "S 3p": {"electrons_per_atom": 1.8, "centre_eV": -6.19, "lower_mark_eV": -7.8, "upper_mark_eV": -0.4}, "F 2p": {"electrons_per_atom": 5.4, "centre_eV": -3.57, "lower_mark_eV": -7.2, "upper_mark_eV": -1.4}}, "shares_within_0.3_eV_of_the_valence_band_top_percent": {"F 2p": 63, "S 3p": 15, "Ba 5d": 1, "the rest": 21}, "shares_within_0.3_eV_of_the_conduction_band_bottom_percent": {"S 3p": 55, "F 2p": 27, "Ba 5d": 3, "the rest": 14}, "shares_of_the_highest_filled_state_percent": {"F 2p": 65, "S 3p": 14, "the rest": 20}, "shares_of_the_lowest_empty_state_percent": {"S 3p": 54, "F 2p": 27, "Ba 5d": 3, "the rest": 16}}, "ground_state": {"method": "r²SCAN+rVV10", "program": "our DFT code", "energy_above_hull_meV_per_atom": 84, "magnetic_order": "none"}, "notes_on_the_results": {"notes": ["The highest energy at which Ba 5p holds most of the states is −9.47 eV, and the next band begins 1.55 eV above that.", "The remaining notes are on the crystal's structure and ground state.", "The crystal's relaxation moved far from the starting structure."]}, "run_times": {"this_property": ["Our DFT code, r²SCAN+rVV10 single point with density of states, 2 runs (26 atoms, 108 k-points, 1,014-point k-mesh for the density of states): 65 to 77 s each on 16 vCPUs (AMD EPYC).", "Of these, the runs added for the analysis of the shells (methods run: r²SCAN+rVV10) used 17 vCPU-minutes.", "Of these, the runs added for the analysis of the band edges (methods run: r²SCAN+rVV10) used 21 vCPU-minutes.", "A calculation may also rest on runs that weren't added for it."]}}